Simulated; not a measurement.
{"film": "amorphous In–Sn oxide (In:Sn = 9:1)", "defect": "one H in an oxygen vacancy", "series": "Single H atoms in oxygen vacancies in amorphous In–Sn oxide (In:Sn = 9:1), from site to site", "method": "Plane-wave PAW DFT in our DFT code, at the one k-point (¼, ¼, ¼) and at the film's own fixed lattice. r²SCAN found the structures, with the middle of a smooth cutoff at 330 eV in the searches and then at 540 eV. HSE06, DD-PBE0 and HISS are single points at those structures, at 510 eV. DD-PBE0 has 1/ε∞ = 0.242 of exact exchange, by the film's calculated ε∞, and HISS is a double range-separated hybrid. An even number of electrons was relaxed without spin, and then tested for a lower magnetic state in r²SCAN, but in the hybrids only at saddles with a narrow gap. \"HSE06, relaxed\" is no single point, but has each structure converged again in HSE06. At each charge DFT relaxed starting structures about the site, and for a full shell that stayed there a learned potential proposed more. The lowest form at the site was taken, which needn't be the lowest in the cell. Where hops were searched, it then settled, step by step, into any lower minimum that it reaches with its electrons kept, either over less than 0.2 eV or, if that minimum is no hop away, by a way no higher than its lowest hop. Values are for the settled form unless they say otherwise. Only forms with the H on metal were searched, and a hydroxyl beside trapped electrons may lie lower, as one did by 1.1 eV in r²SCAN in a cell of amorphous SnO₂. Further electrons count as the defect's if a metal within 4.2 Å of the H has a good share of them, so their trap may be a new bond beside it. Some starts at −1 moved metals, an O or the H by 1 to 3 Å to make room for one, and how fast such a form arises is unknown. The learned potential followed up only the first round of those starts, and only where that gave a new or lower form. A hop moves an O or H by over 1.5 Å to another site, or changes what an H is bonded to. It keeps any trapped electrons at every minimum and saddle on its way, and in r²SCAN has a barrier back of at least 0.15 eV. Its barrier is r²SCAN's highest saddle over the start, with no zero-point energy or correction for images. Where it has several, those within 0.1 eV of that one were tested too, and some lower ones, as where its prefactor is large. Its rate adds the waiting time over any of them that lengthens the wait by a quarter or more in some method. An untested one may still be the slowest. A rate is along that one way, and counts no time in any minimum but the start. A hop's end may fall further. A single hop may be undone, so these aren't the activation energies of diffusion. Climbing-image nudged elastic bands (NEBs) ran towards the likeliest neighbouring minima. A saddle was sought at each hump, and any that converged was relaxed down both sides, until saddles, or NEBs with no hump, joined the two ends, or a few rounds had run. The lowest hops found are given, with each sort of end in turn. Rates are from harmonic transition-state theory with quantum modes and no thermal expansion, times Skodje and Truhlar's tunnelling factor for a parabolic barrier. A prefactor is one saddle's rate divided by exp(−barrier/kT), so it includes the zero-point energy, which the barrier leaves out. Every method's rate has r²SCAN's prefactor, in which any other mode within 15 cm⁻¹ of zero counts as 15. The modes are the whole cell's, at the lower cutoff. Structures and charges are r²SCAN's. A metal counts as bonded to O and to H within 2.65 and 2.45 Å for In and 2.6 and 2.35 Å for Sn. A bond to O is broken or made if it passes that by 0.15 Å on both sides. Coordinates are in Å from the O, the vacant site, the H or the middle of two H.", "film's_making": "The film is modelled by 6 cubic and periodic cells of 153 atoms, with no surface and no hydrogen of their own. They're fully oxidised (In at +3, Sn at +4), so no cation dopes them, and they have no carriers. A learned potential cooled each from a melt, at 30 K/ps from 1,900 to 700 K, at no pressure. Its cations began mixed at random, and cells so small can't show whether they would separate. 6 more of this film's cells were dropped for beginning to crystallise. r²SCAN relaxed the cells to zero pressure, though a cube keeps a shear stress, mostly of 1 to 2 GPa, and aged them: it put a vacancy (neutral, and +2) or a proton at each O, or a hydride beside each metal atom, relaxed, undid that and relaxed again, and kept forms that were over 0.04 eV lower with no O–O or metal–metal bond. A wider search can still find lower ones. A sputtered or ALD film isn't made so, and its structure may differ.", "known_errors": "A random sample of defects was repeated, across some tens of amorphous oxides of In or Sn with various other cations. At the same structures, 55 r²SCAN barriers differed in VASP by 0.04 eV (root mean square; 5% of their mean). Against the RPA at the same structures, 227 barriers differed by 14% of their mean in r²SCAN, 8% in HSE06, 7% in DD-PBE0 and 18% in HISS (root mean squares). On average r²SCAN's were 7% lower, and HISS's 7% higher. The following tests are of the same methods in amorphous In–Ga–Zn oxides, and not in this film. At 34 sites r²SCAN's search was repeated with twice the effort and another seed. Of their 50 lowest barriers, 37 stayed within 0.05 eV. The rest moved by a median of 24%, and three several-fold, mostly as the defect began in another form. At the full cutoff and with opposite finite differences, 12 hops' r²SCAN prefactors moved by 0.08 of a decade (root mean square; 20%), but the harmonic approximation itself wasn't tested. Converged again in cells eight times as large, in r²SCAN at the lower cutoff, 61 barriers moved by 0.10 eV (root mean square; 12% of their mean), and most where the defect rearranges the film widely. Nine more had saddles whose filled level lay over r²SCAN's conduction edge or within 0.3 eV of it, and at least four of those ionised. Even with their electrons kept at the defect, the nine fell by 25% on average (17% in HSE06 at those structures), and two by over 75%.", "lab_check": "Nothing that this method gives for defects in this film has been checked against measurements. Against six measured amorphous oxides with Sn or Mg, HSE06's gaps were on average 31% too narrow, and HISS's and DD-PBE0's 12 and 15% off (root mean squares). What follows is of the same method in oxides of In, Ga and Zn alone. We found no measured barrier or rate that is known to be this defect's, so these values are unchecked. Models of films' anneals and transistors' drift that were built on like calculations have missed their tests against measurements.", "cell": {"atoms": "In54 Sn6 O93", "side_Å": 12.64, "film's_density_g/cm³": 6.94}, "site": "cell 6, site 117 (In3Sn), an O that was chosen at random, apart from its cell's others", "charges": [{"charge": "+1", "start": {"vacant_O_site_in_the_perfect_film,_which_isn't_the_chosen_one": {"its_metals_(and_how_many_O_each_has)": "In at 2.06 Å (5 O), In at 2.14 Å (6 O), In at 2.16 Å (6 O), In at 2.37 Å (7 O)", "Bader_charge_e": -1.26, "electron's_potential_energy_over_the_mean_at_O_eV": 0.15}, "hydrogen_is": "a hydroxyl", "hydrogen": [{"nearest_O_Å": 0.976, "next_O_Å": 2.72, "between_those_O_Å": 3.33, "nearest_O's_metals": "Sn at 2.14 Å (6 O), In at 2.21 Å (5 O), In at 2.61 Å (6 O)", "Bader_charge_e": 0.52}], "trapped_electrons": {"of_the_highest_filled_level": "Sn with 4 O has 20% (and gains 0.82 e)"}}, "search": "95 relaxations at neighbouring places, 55 NEBs and 79 saddles", "ionising": "It can give electrons to the conduction band. In r²SCAN the lowest such way found has its top 0.61 eV over the start. That is only an upper bound, and has no rate, since the band lies well over its true edge at this k-point. That way is lower than any hop that was found at this charge, so in r²SCAN it would probably ionise first.", "hops": [{"hop": "the proton moves", "saddles_on_the_way": 1, "H_moves_Å": [3.42], "film's_change": {"furthest_move": "In by 0.58 Å", "move_over_0.5_Å": "1 In", "bonds_broken": "2 In–O", "bonds_made": "1 In–O"}, "saddle": {"its_unstable_mode_moves_most": "H", "hydrogen": [{"nearest_O_Å": 1.228, "next_O_Å": 1.25, "between_those_O_Å": 2.48, "nearest_O's_metals": "In at 2.09 Å (5 O), In at 2.29 Å (6 O), In at 2.44 Å (6 O)", "Bader_charge_e": 0.59}], "atoms_within_3.5_Å_of_the_moving_H_xyz": "H 0.00 0.00 0.00; O -0.25 -1.15 0.36; O 0.35 1.16 -0.30; In -0.01 -1.60 -1.67; In 0.64 0.90 2.07; O 1.91 -0.73 -1.45; O -1.46 1.35 1.73; In -2.06 -0.64 1.67; Sn 2.33 1.17 -0.97; O -2.91 -0.50 -0.34; O 2.61 0.68 1.26; In -0.73 3.00 0.03; O -0.35 -0.81 3.06", "imaginary_wavenumber_cm⁻¹": 1130}, "end": {"hydrogen_is": "a hydroxyl", "hydrogen": [{"nearest_O_Å": 0.967, "next_O_Å": 2.26, "between_those_O_Å": 2.78, "nearest_O's_metals": "In at 2.12 Å (5 O), In at 2.17 Å (5 O), In at 2.46 Å (6 O)", "Bader_charge_e": 0.56}], "trapped_electrons": {"of_the_highest_filled_level": "Sn with 4 O has 22% (and gains 0.75 e)"}}, "end_over_the_start_eV": {"r²SCAN": 0.17, "HSE06": 0.18, "DD-PBE0": 0.18, "HISS": 0.21, "HSE06, relaxed": 0.15}, "barrier_eV": {"r²SCAN": 0.72, "HSE06": 0.77, "DD-PBE0": 0.77, "HISS": 0.86, "HSE06, relaxed": 0.74}, "barrier's_range_across_methods": {"eV": 0.14, "percent_of_their_mean": 18}, "repeats": [{"method": "Exact exchange with RPA correlation in our DFT code, on r²SCAN's orbitals, with a screening cutoff of 200 eV and at the same k-point and structures. The program warns of so coarse a mesh, but in one InGaZnO₄ cell a 2×2×2 one moved a level and two barriers by under 0.01 eV (about 1% of a barrier).", "barrier_eV": 0.83}], "zero-point_change_eV": -0.13, "rates": {"100 °C": {"prefactor_THz": 2900.0, "log10_of_the_rate_per_second": {"HSE06": 5.1, "DD-PBE0": 5.1, "HISS": 3.8, "HSE06, relaxed": 5.4}, "range_in_decades": 1.6, "H's_rate_over_D's": 5.7}, "250 °C": {"prefactor_THz": 660.0, "log10_of_the_rate_per_second": {"HSE06": 7.4, "DD-PBE0": 7.4, "HISS": 6.5, "HSE06, relaxed": 7.7}, "range_in_decades": 1.1, "H's_rate_over_D's": 3.2}, "400 °C": {"prefactor_THz": 330.0, "log10_of_the_rate_per_second": {"HSE06": 8.8, "DD-PBE0": 8.8, "HISS": 8.1, "HSE06, relaxed": 9.0}, "range_in_decades": 0.9, "H's_rate_over_D's": 2.5}}, "notes": ["At the saddle, in r²SCAN, the highest filled level lies over the conduction edge or within 0.3 eV of it, so in a larger cell the band may take its electrons.", "At the end, in r²SCAN, the highest filled level lies over the conduction edge or within 0.3 eV of it, so in a larger cell the band may take its electrons."]}, {"hop": "from a hydroxyl to H on metal", "saddles_on_the_way": 2, "at_the_highest": "a rearrangement on the way", "H_moves_Å": [1.94], "film's_change": {"furthest_move": "O by 1.46 Å", "move_over_0.5_Å": "5 O and 2 In", "bonds_broken": "7 In–O", "bonds_made": "5 In–O and 1 Sn–O"}, "saddle": {"its_unstable_mode_moves_most": "O", "hydrogen": [{"nearest_O_Å": 2.372, "its_metals": "Sn at 1.72 Å (4 O)", "Bader_charge_e": -0.32}], "moving_O's_metals": "In at 2.07 Å (5 O), In at 2.09 Å (4 O), In at 2.56 Å (7 O)", "atoms_within_3.5_Å_of_the_moving_O_xyz": "O 0.00 0.00 0.00; In 1.91 0.73 0.27; In -1.17 -0.14 1.73; In 0.34 -0.97 -2.34; O 1.94 0.77 -1.89; O 1.65 -2.08 -1.18; O 0.07 -1.79 2.31; O -0.66 0.84 -2.80; Sn 0.86 -2.84 0.53; In -1.27 2.34 -1.41; O -2.89 -0.63 0.81; O -0.99 1.63 2.60; O -0.99 -3.23 -0.05; O 1.81 2.66 1.22; In -2.76 -2.02 -0.67", "imaginary_wavenumber_cm⁻¹": 108}, "end": {"hydrogen_is": "H on metal", "hydrogen": [{"nearest_O_Å": 2.446, "its_metals": "Sn at 1.75 Å (5 O), In at 2.39 Å (6 O)", "Bader_charge_e": -0.38}]}, "end_over_the_start_eV": {"r²SCAN": 1.08, "HSE06": 1.12, "DD-PBE0": 1.09, "HISS": 0.91, "HSE06, relaxed": 1.12}, "barrier_eV": {"r²SCAN": 1.47, "HSE06": 1.5, "DD-PBE0": 1.48, "HISS": 1.31, "HSE06, relaxed": 1.51}, "barrier's_range_across_methods": {"eV": 0.19, "percent_of_their_mean": 13}, "zero-point_change_eV": -0.08, "rates": {"100 °C": {"prefactor_THz": 290.0, "log10_of_the_rate_per_second": {"HSE06": -5.8, "DD-PBE0": -5.5, "HISS": -3.3, "HSE06, relaxed": -5.9}, "range_in_decades": 2.6, "H's_rate_over_D's": 2.3}, "250 °C": {"prefactor_THz": 140.0, "log10_of_the_rate_per_second": {"HSE06": -0.3, "DD-PBE0": -0.1, "HISS": 1.5, "HSE06, relaxed": -0.4}, "range_in_decades": 1.9, "H's_rate_over_D's": 1.8}, "400 °C": {"prefactor_THz": 92.0, "log10_of_the_rate_per_second": {"HSE06": 2.7, "DD-PBE0": 2.9, "HISS": 4.1, "HSE06, relaxed": 2.7}, "range_in_decades": 1.4, "H's_rate_over_D's": 1.5}}}, {"hop": "the proton moves", "saddles_on_the_way": 2, "H_moves_Å": [1.82], "film's_change": {"furthest_move": "O by 0.62 Å", "move_over_0.5_Å": "1 O and 1 In", "bonds_broken": "4 In–O", "bonds_made": "1 In–O"}, "saddle": {"its_unstable_mode_moves_most": "H", "hydrogen": [{"nearest_O_Å": 1.636, "its_metals": "Sn at 1.85 Å (4 O)", "Bader_charge_e": -0.04}], "atoms_within_3.5_Å_of_the_moving_H_xyz": "H 0.00 0.00 0.00; O 1.58 0.41 -0.15; Sn -1.71 -0.38 -0.60; O 0.23 -0.31 2.35; O -1.11 0.88 -2.12; In 1.07 0.69 -2.27; Sn 2.15 -0.37 1.66; O -1.12 -2.42 -0.75; O -2.60 0.89 1.01; O -0.04 2.83 1.13; In -0.80 1.48 2.62; O 1.78 -2.27 1.22; In -0.20 -3.00 1.13; O 1.25 2.72 -1.51", "imaginary_wavenumber_cm⁻¹": 722}, "end": {"hydrogen_is": "a hydroxyl", "hydrogen": [{"nearest_O_Å": 0.971, "next_O_Å": 2.29, "between_those_O_Å": 2.8, "nearest_O's_metals": "Sn at 2.15 Å (6 O), In at 2.28 Å (6 O)", "Bader_charge_e": 0.55}], "trapped_electrons": {"of_the_highest_filled_level": "Sn with 4 O has 20% (and gains 0.73 e)"}}, "end_over_the_start_eV": {"r²SCAN": 0.11, "HSE06": 0.14, "DD-PBE0": 0.14, "HISS": 0.22, "HSE06, relaxed": 0.09}, "barrier_eV": {"r²SCAN": 1.5, "HSE06": 1.59, "DD-PBE0": 1.58, "HISS": 1.55, "HSE06, relaxed": 1.6}, "barrier's_range_across_methods": {"eV": 0.1, "percent_of_their_mean": 7}, "zero-point_change_eV": -0.15, "rates": {"100 °C": {"prefactor_THz": 1200.0, "log10_of_the_rate_per_second": {"HSE06": -6.4, "DD-PBE0": -6.2, "HISS": -5.8, "HSE06, relaxed": -6.6}, "range_in_decades": 0.8, "H's_rate_over_D's": 5.0}, "250 °C": {"prefactor_THz": 310.0, "log10_of_the_rate_per_second": {"HSE06": -0.9, "DD-PBE0": -0.7, "HISS": -0.4, "HSE06, relaxed": -1.0}, "range_in_decades": 0.6, "H's_rate_over_D's": 3.1}, "400 °C": {"prefactor_THz": 150.0, "log10_of_the_rate_per_second": {"HSE06": 2.2, "DD-PBE0": 2.4, "HISS": 2.6, "HSE06, relaxed": 2.2}, "range_in_decades": 0.4, "H's_rate_over_D's": 2.4}}, "notes": ["At the end, in r²SCAN, the highest filled level lies over the conduction edge or within 0.3 eV of it, so in a larger cell the band may take its electrons."]}], "notes": ["At the start, in r²SCAN, the highest filled level lies over the conduction edge or within 0.3 eV of it, so in a larger cell the band may take its electrons."]}], "note_on_the_runs": "A run of rough relaxations has up to four, with the time of all and the steps of the longest.", "run_times": ["rough r²SCAN relaxations of a search, in our DFT code, 27 runs (153 atoms): 379 to 2,699 s each on 4 vCPUs (AMD EPYC, Intel Xeon).", "rough r²SCAN bands, with their saddles and descents, in our DFT code, 55 runs (153 atoms): 244 to 9,521 s each on 4 vCPUs (AMD EPYC, Intel Xeon).", "r²SCAN saddle search and single point, in our DFT code, 4 runs (153 atoms): 609 to 744 s each on 8 vCPUs (Intel Xeon).", "single points in HSE06, DD-PBE0, HISS, with the search for lower states, in our DFT code, 6 runs (153 atoms): 38 to 93 s each on one H100.", "HSE06 saddle search and single point, in our DFT code, 3 runs (153 atoms): 28 to 35 s each on one H100.", "r²SCAN relaxation and single point, in our DFT code, 3 runs (153 atoms): 530 to 966 s each on 8 vCPUs (Intel Xeon).", "HSE06 relaxation and single point, in our DFT code, 3 runs (153 atoms): 21 to 34 s each on one H100.", "the whole cell's rough r²SCAN force constants, by finite differences, in our DFT code, 4 runs (153 atoms): 144 to 157 s each on one H100.", "single point with r²SCAN, then the RPA, in our DFT code, 2 runs (153 atoms): 82 to 86 s each on one H100."]}